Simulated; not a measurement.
{"formula": "Hf2AlSi3", "space_group": "Amm2", "property": "plasma frequency and Fermi velocity", "method": {"name": "r²SCAN", "program": "The DFT code and BoltzTraP2 26.3.1", "known_error": "In our tests on 28 metals, its plasma frequencies missed the measured ones by 13% in the median and were mostly too high, most of all in the magnets Fe and FeSn, at 1.7 and 2.6 times the measured."}, "notes": ["BoltzTraP2 interpolated the bands from 908 irreducible k-points. The sums over the Fermi surface are at 300 K, without spin–orbit coupling. The plasma frequency is Drude's, unscreened. All electrons are taken to have one mean free path λ, which isn't calculated. Correlations that make electrons heavier are left out."], "values": {"plasma_frequency_eV": 3.67, "rms_fermi_velocity_1e5_m_per_s": 5.93, "resistivity_times_mean_free_path_1e-16_ohm_m2": 23.6, "lowest_plasma_frequency_eV": 2.79, "highest_plasma_frequency_eV": 4.75, "resistivity_times_mean_free_path_along_best_axis_1e-16_ohm_m2": 15.7, "resistivity_times_mean_free_path_along_worst_axis_1e-16_ohm_m2": 34.2}, "structure": {"cell": {"a": 3.683, "b": 3.734, "c": 14.396}, "sites": [["Hf", "2a", 0, 0, 0], ["Hf", "2b", 0.5, 0, 0.1983], ["Al", "2a", 0, 0, 0.3489], ["Si", "2a", 0, 0, 0.6563], ["Si", "2b", 0.5, 0, 0.5426], ["Si", "2b", 0.5, 0, 0.8503]], "relaxed_in": "r²SCAN", "starting_structure": "a guess, made by putting other elements into another crystal's structure, and relaxing or resizing it with learned potentials"}, "ground_state": {"method": "r²SCAN", "program": "dft", "energy_above_hull_meV_per_atom": 13, "magnetic_order": "none"}, "notes_on_the_results": {"notes": ["The plasma frequency is 4.75 eV along b, 3.17 along a and 2.79 along c, with a root mean square of 3.67. On their own k-mesh, these sums have 0.24 states per eV and atom at the Fermi level.", "The resistivity times λ is 15.7 × 10⁻¹⁶ Ω m² along b, 29.5 along a and 34.2 along c, with a harmonic mean of 23.6."]}, "run_times": {"this_property": ["r²SCAN single point with band energies (6 atoms, 448 k-points, bands at 152 k-points): 19 s on 4 vCPUs (AMD EPYC).", "r²SCAN single point with band energies, 4 runs (6 atoms, 448 k-points): from 10 s (bands at 320 k-points) to 15 s (bands at 908 k-points) on 16 vCPUs (AMD EPYC), summing to 48 s.", "BoltzTraP2, band interpolation and Boltzmann transport, 3 runs (6 atoms): from 6 s (3 bands, 152 irreducible k-points) to 8 s (4 bands, 908 irreducible k-points) on 4 vCPUs (Intel Xeon), summing to 20 s.", "Together these used 15 vCPU-minutes."]}}